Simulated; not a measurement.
{"film": "amorphous In–Sn oxide (In:Sn = 5:1)", "defect": "an oxygen vacancy", "series": "Oxygen vacancies in amorphous In–Sn oxide (In:Sn = 5:1), from site to site", "method": "Plane-wave PAW DFT in our DFT code, at the one k-point (¼, ¼, ¼) and at the film's own fixed lattice. r²SCAN found the structures, with the middle of a smooth cutoff at 330 eV in the searches and then at 540 eV. HSE06, DD-PBE0 and HISS are single points at those structures, at 510 eV. DD-PBE0 has 1/ε∞ = 0.242 of exact exchange, by the film's calculated ε∞, and HISS is a double range-separated hybrid. An even number of electrons was relaxed without spin, and then tested for a lower magnetic state in r²SCAN, but in the hybrids only at saddles with a narrow gap. \"HSE06, relaxed\" is no single point, but has each structure converged again in HSE06. At each charge DFT relaxed starting structures about the site, and for a full shell that stayed there a learned potential proposed more. The lowest form at the site was taken, which needn't be the lowest in the cell. Where hops were searched, it then settled, step by step, into any lower minimum that it reaches with its electrons kept, either over less than 0.2 eV or, if that minimum is no hop away, by a way no higher than its lowest hop. Values are for the settled form unless they say otherwise. A vacancy lies at that O site of the perfect film which is left over when all O are matched to those by the least movement, so it can move while trapped electrons stay on some of the same metals. An ionised one often settles at another site, and its main level then includes that move. Annealing, which wasn't done, would let an ionised one find lower sites and the glass close up further about it, and so raise its levels. Where no other start held two electrons, some moved metals or an O by 1 to 3 Å to make room for them, and how fast such a form arises is unknown. A hop moves an O or H by over 1.5 Å to another site, or changes what an H is bonded to. It keeps any trapped electrons at every minimum and saddle on its way, and in r²SCAN has a barrier back of at least 0.15 eV. Its barrier is r²SCAN's highest saddle over the start, with no zero-point energy or correction for images. Where it has several, those within 0.1 eV of that one were tested too, and some lower ones, as where its prefactor is large. Its rate adds the waiting time over any of them that lengthens the wait by a quarter or more in some method. An untested one may still be the slowest. A rate is along that one way, and counts no time in any minimum but the start. A hop's end may fall further. A single hop may be undone, so these aren't the activation energies of diffusion. Climbing-image nudged elastic bands (NEBs) ran towards the likeliest neighbouring minima. A saddle was sought at each hump, and any that converged was relaxed down both sides, until saddles, or NEBs with no hump, joined the two ends, or a few rounds had run. The lowest hops found are given, with each sort of end in turn. Rates are from harmonic transition-state theory with quantum modes and no thermal expansion, times Skodje and Truhlar's tunnelling factor for a parabolic barrier. A prefactor is one saddle's rate divided by exp(−barrier/kT), so it includes the zero-point energy, which the barrier leaves out. Every method's rate has r²SCAN's prefactor, in which any other mode within 15 cm⁻¹ of zero counts as 15. The modes are the whole cell's, at the lower cutoff. Structures and charges are r²SCAN's. A metal counts as bonded to O and to H within 2.65 and 2.45 Å for In and 2.6 and 2.35 Å for Sn. A bond to O is broken or made if it passes that by 0.15 Å on both sides. Coordinates are in Å from the O, the vacant site, the H or the middle of two H.", "film's_making": "The film is modelled by 6 cubic and periodic cells of 155 atoms, with no surface and no hydrogen of their own. They're fully oxidised (In at +3, Sn at +4), so no cation dopes them, and they have no carriers. A learned potential cooled each from a melt, at 30 K/ps from 1,900 to 700 K, at no pressure. Its cations began mixed at random, and cells so small can't show whether they would separate. 3 more of this film's cells were dropped for beginning to crystallise. r²SCAN relaxed the cells to zero pressure, though a cube keeps a shear stress, mostly of 1 to 2 GPa, and aged them: it put a vacancy (neutral, and +2) or a proton at each O, or a hydride beside each metal atom, relaxed, undid that and relaxed again, and kept forms that were over 0.04 eV lower with no O–O or metal–metal bond. A wider search can still find lower ones. A sputtered or ALD film isn't made so, and its structure may differ.", "known_errors": "A random sample of defects was repeated, across some tens of amorphous oxides of In or Sn with various other cations. At the same structures, 55 r²SCAN barriers differed in VASP by 0.04 eV (root mean square; 5% of their mean). Against the RPA at the same structures, 227 barriers differed by 14% of their mean in r²SCAN, 8% in HSE06, 7% in DD-PBE0 and 18% in HISS (root mean squares). On average r²SCAN's were 7% lower, and HISS's 7% higher. The following tests are of the same methods in amorphous In–Ga–Zn oxides, and not in this film. At 34 sites r²SCAN's search was repeated with twice the effort and another seed. Of their 50 lowest barriers, 37 stayed within 0.05 eV. The rest moved by a median of 24%, and three several-fold, mostly as the defect began in another form. At the full cutoff and with opposite finite differences, 12 hops' r²SCAN prefactors moved by 0.08 of a decade (root mean square; 20%), but the harmonic approximation itself wasn't tested. Converged again in cells eight times as large, in r²SCAN at the lower cutoff, 61 barriers moved by 0.10 eV (root mean square; 12% of their mean), and most where the defect rearranges the film widely. Nine more had saddles whose filled level lay over r²SCAN's conduction edge or within 0.3 eV of it, and at least four of those ionised. Even with their electrons kept at the defect, the nine fell by 25% on average (17% in HSE06 at those structures), and two by over 75%. ", "lab_check": "Nothing that this method gives for defects in this film has been checked against measurements. Against six measured amorphous oxides with Sn or Mg, HSE06's gaps were on average 31% too narrow, and HISS's and DD-PBE0's 12 and 15% off (root mean squares). What follows is of the same method in oxides of In, Ga and Zn alone. We found no measured barrier or rate that is known to be this defect's, so these values are unchecked. Models of films' anneals and transistors' drift that were built on like calculations have missed their tests against measurements.", "cell": {"atoms": "In50 Sn10 O95", "side_Å": 12.63, "film's_density_g/cm³": 6.92}, "site": "cell 1, site 93 (In3Sn), an O that was chosen at random, apart from its cell's others", "charges": [{"charge": "+2", "start": {"vacant_O_site_in_the_perfect_film": {"its_metals_(and_how_many_O_each_has)": "Sn at 2.03 Å (6 O), In at 2.17 Å (5 O), In at 2.47 Å (6 O), In at 2.47 Å (6 O)", "Bader_charge_e": -1.29, "electron's_potential_energy_over_the_mean_at_O_eV": 0.01}}, "search": "13 relaxations at neighbouring places, 23 NEBs and 21 saddles", "hops": [{"hop": "the vacancy moves", "saddles_on_the_way": 1, "at_the_highest": "a rearrangement on the way", "film's_change": {"furthest_move": "O by 3.33 Å", "move_over_0.5_Å": "4 O and 3 In", "bonds_broken": "6 In–O and 1 Sn–O", "bonds_made": "9 In–O and 1 Sn–O"}, "saddle": {"its_unstable_mode_moves_most": "O", "moving_O's_metals": "In at 2.10 Å (5 O), In at 2.22 Å (6 O), In at 2.35 Å (6 O), Sn at 2.44 Å (6 O)", "atoms_within_3.5_Å_of_the_moving_O_xyz": "O 0.00 0.00 0.00; In -0.59 0.95 -1.78; In 1.49 -0.82 1.43; In -0.38 1.96 1.24; Sn -0.22 -2.37 -0.53; O -0.36 -2.01 1.54; O 0.50 -1.58 -2.22; O 0.96 1.01 2.61; O -1.30 2.59 -0.62; O 1.48 1.25 -2.29; O 3.00 -0.13 -0.14; O 1.81 -2.44 -0.03; O -1.89 0.88 2.23; Sn 2.71 1.74 -0.65; O 1.47 2.93 0.33; In 2.55 -1.38 -1.79; O -1.74 -0.33 -2.93; In -2.09 -1.24 2.50", "imaginary_wavenumber_cm⁻¹": 84}, "end": {"metals_about_the_emptied_site": "In3Sn"}, "end_over_the_start_eV": {"r²SCAN": -0.68, "HSE06": -0.6, "DD-PBE0": -0.61, "HISS": -0.56, "HSE06, relaxed": -0.59}, "barrier_eV": {"r²SCAN": 0.35, "HSE06": 0.47, "DD-PBE0": 0.46, "HISS": 0.61, "HSE06, relaxed": 0.48}, "barrier's_range_across_methods": {"eV": 0.27, "percent_of_their_mean": 56}, "zero-point_change_eV": -0.04, "rates": {"100 °C": {"prefactor_THz": 15.0, "log10_of_the_rate_per_second": {"r²SCAN": 8.5, "HSE06": 6.8, "DD-PBE0": 6.9, "HISS": 4.9, "HSE06, relaxed": 6.7}, "range_in_decades": 3.6}, "250 °C": {"prefactor_THz": 12.0, "log10_of_the_rate_per_second": {"r²SCAN": 9.7, "HSE06": 8.5, "DD-PBE0": 8.6, "HISS": 7.2, "HSE06, relaxed": 8.5}, "range_in_decades": 2.6}, "400 °C": {"prefactor_THz": 11.0, "log10_of_the_rate_per_second": {"r²SCAN": 10.5, "HSE06": 9.5, "DD-PBE0": 9.6, "HISS": 8.5, "HSE06, relaxed": 9.5}, "range_in_decades": 2.0}}}, {"hop": "the vacancy moves", "saddles_on_the_way": 2, "at_the_highest": "a rearrangement on the way", "film's_change": {"furthest_move": "O by 2.12 Å", "move_over_0.5_Å": "7 O and 5 In", "bonds_broken": "9 In–O and 1 Sn–O", "bonds_made": "9 In–O and 1 Sn–O"}, "saddle": {"its_unstable_mode_moves_most": "O", "moving_O's_metals": "Sn at 2.00 Å (6 O), In at 2.06 Å (6 O), In at 2.34 Å (6 O)", "atoms_within_3.5_Å_of_the_moving_O_xyz": "O 0.00 0.00 0.00; Sn -0.36 1.94 0.31; In 0.76 -1.07 1.60; In -1.81 -0.22 -1.47; O -0.22 1.64 -1.98; O 0.11 -2.62 0.25; In 1.28 0.28 -2.44; O -2.33 1.53 -0.42; O 1.64 2.41 0.20; O -0.40 -1.27 -2.74; O -0.56 1.99 2.37; O -1.04 -0.99 2.83; In 0.90 -2.83 -1.63; O -3.12 -1.37 -0.18; O 2.65 -1.88 1.11", "imaginary_wavenumber_cm⁻¹": 42}, "end": {"metals_about_the_emptied_site": "In3"}, "end_over_the_start_eV": {"r²SCAN": 0.19, "HSE06": 0.37, "DD-PBE0": 0.36, "HISS": 0.59, "HSE06, relaxed": 0.36}, "barrier_eV": {"r²SCAN": 0.36, "HSE06": 0.37, "DD-PBE0": 0.37, "HISS": 0.41}, "barrier's_range_across_methods": {"eV": 0.05, "percent_of_their_mean": 14}, "zero-point_change_eV": -0.02, "other_saddles_that_slow_it": [{"over_r²SCAN's_highest_eV": {"r²SCAN": -0.04, "HSE06": 0.07, "DD-PBE0": 0.05, "HISS": 0.19}, "imaginary_wavenumber_cm⁻¹": 66, "zero-point_change_eV": -0.05, "prefactor_THz": {"100 °C": 23.0, "250 °C": 19.0, "400 °C": 18.0}}], "rates": {"100 °C": {"prefactor_THz": 17.0, "log10_of_the_rate_per_second": {"r²SCAN": 8.3, "HSE06": 7.4, "DD-PBE0": 7.5, "HISS": 5.2}, "range_in_decades": 3.1}, "250 °C": {"prefactor_THz": 16.0, "log10_of_the_rate_per_second": {"r²SCAN": 9.6, "HSE06": 9.0, "DD-PBE0": 9.0, "HISS": 7.5}, "range_in_decades": 2.1}, "400 °C": {"prefactor_THz": 16.0, "log10_of_the_rate_per_second": {"r²SCAN": 10.4, "HSE06": 9.8, "DD-PBE0": 9.9, "HISS": 8.7}, "range_in_decades": 1.6}}, "notes": ["At the saddle, a run in relaxed HSE06 failed.", "In HISS there is little or no barrier back, so the end wouldn't last.", "Its rates count the other saddle given too, while the barrier and the prefactor beside them are those of r²SCAN's highest alone. A height over it is from single points at both saddles, as the search left them, with spin tested only at a narrow gap."]}, {"hop": "the vacancy moves", "saddles_on_the_way": 2, "film's_change": {"furthest_move": "O by 1.60 Å", "move_over_0.5_Å": "7 O and 2 In", "bonds_broken": "8 In–O and 1 Sn–O", "bonds_made": "7 In–O"}, "saddle": {"its_unstable_mode_moves_most": "O", "moving_O's_metals": "Sn at 1.98 Å (5 O), In at 2.16 Å (5 O), In at 2.42 Å (6 O), In at 2.64 Å (5 O)", "atoms_within_3.5_Å_of_the_moving_O_xyz": "O 0.00 0.00 0.00; Sn 0.58 -1.32 -1.36; In -1.24 0.23 1.76; In 2.27 0.55 0.65; O 1.40 2.02 -0.70; In -0.58 2.03 -1.59; O -0.88 2.32 1.38; O -1.25 -1.94 1.68; O 2.55 -1.08 -0.72; O 0.79 -3.10 -0.42; O 1.34 -0.47 -2.94; O -0.88 0.88 -3.25", "imaginary_wavenumber_cm⁻¹": 98}, "end": {"metals_about_the_emptied_site": "In3Sn"}, "end_over_the_start_eV": {"r²SCAN": 0.56, "HSE06": 0.64, "DD-PBE0": 0.64, "HISS": 0.73, "HSE06, relaxed": 0.63}, "barrier_eV": {"r²SCAN": 0.77, "HSE06": 0.83, "DD-PBE0": 0.83, "HISS": 0.91, "HSE06, relaxed": 0.83}, "barrier's_range_across_methods": {"eV": 0.13, "percent_of_their_mean": 16}, "zero-point_change_eV": -0.04, "rates": {"100 °C": {"prefactor_THz": 94.0, "log10_of_the_rate_per_second": {"r²SCAN": 3.5, "HSE06": 2.7, "DD-PBE0": 2.8, "HISS": 1.7, "HSE06, relaxed": 2.8}, "range_in_decades": 1.8}, "250 °C": {"prefactor_THz": 84.0, "log10_of_the_rate_per_second": {"r²SCAN": 6.5, "HSE06": 5.9, "DD-PBE0": 6.0, "HISS": 5.2, "HSE06, relaxed": 5.9}, "range_in_decades": 1.3}, "400 °C": {"prefactor_THz": 81.0, "log10_of_the_rate_per_second": {"r²SCAN": 8.1, "HSE06": 7.7, "DD-PBE0": 7.7, "HISS": 7.1, "HSE06, relaxed": 7.7}, "range_in_decades": 1.0}}}]}, {"charge": "0", "start": {"vacant_O_site_in_the_perfect_film": {"its_metals_(and_how_many_O_each_has)": "Sn at 2.03 Å (6 O), In at 2.17 Å (5 O), In at 2.47 Å (6 O), In at 2.47 Å (6 O)", "Bader_charge_e": -1.29, "electron's_potential_energy_over_the_mean_at_O_eV": 0.01}, "trapped_electrons": {"of_the_highest_filled_level": "Sn with 4 O has 35% (and gains 1.02 e)"}}, "search": "14 relaxations at neighbouring places, 14 NEBs and 15 saddles", "ionising": "It can give electrons to the conduction band. In r²SCAN the lowest such way found has its top 0.16 eV over the start. That is only an upper bound, and has no rate, since the band lies well over its true edge at this k-point.", "hops": "None with a converged saddle and its electrons trapped all the way was found within about 3.5 eV, which doesn't show that there is none.", "notes": ["The search went on past any minimum in which its electrons stayed on the same two metals, or in the same lone pair of a Sn, Sb or Ge, and counted that as its own site."]}], "note_on_the_runs": "A run of rough relaxations has up to four, with the time of all and the steps of the longest.", "run_times": ["rough r²SCAN relaxations of a search, in our DFT code, 8 runs (154 atoms): 202 to 1,075 s each on 4 vCPUs (AMD EPYC, Intel Xeon).", "rough r²SCAN bands, with their saddles and descents, in our DFT code, 37 runs (154 atoms): 242 to 3,392 s each on 4 vCPUs (AMD EPYC, Intel Xeon).", "r²SCAN saddle search and single point, in our DFT code, 4 runs (154 atoms): 482 to 1,184 s each on 8 vCPUs (Intel Xeon).", "single points in HSE06, DD-PBE0, HISS, with the search for lower states, in our DFT code, 6 runs (154 atoms): 36 to 50 s each on one H100.", "HSE06 saddle search and single point, in our DFT code, 2 runs (154 atoms): 30 s each on one H100.", "r²SCAN relaxation and single point, in our DFT code, 3 runs (154 atoms): 201 to 533 s each on 8 vCPUs (AMD EPYC, Intel Xeon).", "HSE06 relaxation and single point, in our DFT code, 3 runs (154 atoms): 22 to 27 s each on one H100.", "the whole cell's rough r²SCAN force constants, by finite differences, in our DFT code, 5 runs (154 atoms): 160 to 193 s each on one H100.", "single points in r²SCAN, HSE06, DD-PBE0, HISS, with the search for lower states, in our DFT code, 2 runs (154 atoms): 39 to 57 s each on one H100."]}